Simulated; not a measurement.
{"material": "I4/m Nb₅Te₄(110) on P4₂/mnm TiO₂(100)", "family": "metals on semiconductors and insulators", "design": {"substrate": "TiO2", "film": "Nb5Te4", "fit": 1}, "method": "One abrupt interface between two stoichiometric slabs in vacuum, at 0 K, with the film strained to the substrate. Indices are on the axes of each space group's standard setting. Each crystal was relaxed beforehand in r²SCAN+rVV10 in VASP. The learned potential PET-MAD ranked its faces and endings, and with D3 chose the arrangement, and but for magnetic metals and some other magnets set the film's thinning and inner displacements and each slab's far face, which DFT holds as they are. r²SCAN+rVV10 in our DFT code (PAW, 480 eV, dipole correction) relaxed up to 6 Å on each side of the interface, and the same atoms of each slab alone, for up to three pairs of endings. The values are those of the pair with the highest work of separation less the cost of its two cuts, which is the potential's less what the bare slabs gain in DFT. Band edges are those of the unstrained bulk crystals in HSE06, plus any spin–orbit shift from r²SCAN in VASP, lined up by the atoms' potentials in each slab's middle, and followed to the interface along any field there.", "check_against_measurements": {"summary": "The barriers were compared with published measurements on 249 pairs, whatever face was measured and with a pair's two barriers related by its measured gap, and were 0.45 eV off for electrons and 0.53 for holes (root mean square), with the largest misses on wide gaps. Their differences between two substrates under one metal beat predicting none, though for electrons only narrowly without the gaps of over 5 eV, but those between two metals on one substrate didn't: they were 0.44 eV off against 0.38, though 70% of those measured at 0.2 eV or more had the right sign. The works were compared with those of 62 pairs, mostly from liquid drops on ceramics or glass and then raised by 28% (the median by which the solid metals' calculated surface energies exceed their liquids' measured surface tensions), and were 0.76 J/m² too high on average, most of all on nitrides, SiC and diamond, and their differences were worse than predicting none (1.04 against 0.54 J/m²). The dipole is unchecked. Where two metals' barriers were calculated to differ by 0.65 eV or more, the measured difference was typically a third of that, so a ranking of metals is the calculation's, and may not hold in real contacts. The 25 electron barriers that were calculated at 0.6 eV or less, with 1.5 eV or more for holes, were 0.5 eV too low on average. About a fifth of the library was added after this comparison: most of its magnets, ordered alloys and semimetals, every crystal of over 24 atoms, and those with Pr, Nd or a noble gas. Eleven electron barriers with those metals, seven of them Cr's, were then 0.77 eV off, or 0.43 without Cr on BN, which was 2.2 eV too low. Three more were stopped unfinished.", "properties": {"electron barrier": {"bar": "missed, with an error in a change of substrate of 0.63 eV, against a bar of 0.40 and 1.31 for predicting no change", "least_change_taken_as_resolved": "0.65 eV"}, "hole barrier": {"bar": "missed, with an error in a change of substrate of 0.80 eV, against a bar of 0.40 and 1.71 for predicting no change", "least_change_taken_as_resolved": "0.8 eV"}}, "failed": {"a barrier's change between two metals on one substrate": "an error of 0.44 eV, against a bar of 0.40 and 0.38 for predicting no change", "work of separation": "an error in a change of 1.04 J/m², against a bar of 0.45 and 0.54 for predicting no change"}}, "known_limit": "Against measurements of liquid metals on crystals with a gap, this method's works of separation did worse than predicting no change. They are those of ideal, clean faces, and can be many times the measured ones, above all on diamond, SiC and nitrides.", "warnings": ["Nothing tests how far the two crystals would react in time, or whether this interface could be grown. Other faces, endings or oxygen contents can give very different values."], "caution": "Some of these results are doubtful; see the notes after them.", "substrate": {"formula": "TiO2", "space_group": "P4_2/mnm", "lattice_lengths_A": [4.587, 4.587, 2.957], "face": "(100)", "cells_in_the_ending": 1, "outer_planes_before_relaxing": "O, Ti at 0.9 Å, O at 1.8 Å, O at 2.3 Å", "on_the_relaxed_bare_face": "each element's outermost atom lies at a depth of 0.0 Å for O and 1.0 Å for Ti", "hse06_gap_eV": 3.37, "r2scan_rvv10_gap_without_spin_orbit_coupling_eV": 2.21, "spin_orbit_coupling_included": false, "bare_ionisation_energy_eV": 8.38, "bare_electron_affinity_eV": 5.0}, "film": {"formula": "Nb5Te4", "space_group": "I4/m", "lattice_lengths_A": [10.336, 10.336, 3.685], "face": "(110)", "cells_in_the_ending": 1, "outer_planes_before_relaxing": "NbTe, Te at 0.9 Å, Nb at 2.0 Å, Nb at 2.5 Å", "on_the_relaxed_bare_face": "each element's outermost atom lies at a depth of 0.0 Å for Te and 1.0 Å for Nb", "note": "The lattice lengths are the unstrained crystal's, and the bare levels the strained film's.", "bare_work_function_eV": 4.06}, "fit": "2 cells of Nb₅Te₄(110) on 4 of TiO₂(100), with [1-11] along [01-2], in 54.3 Å² and 132 atoms; the film is strained by +1.6% and −0.8% in the plane and −0.2% along its normal", "values": {"electron_barrier_eV": 0.47, "hole_barrier_eV": 2.91, "work_of_separation_J_per_m2": 0.56, "shortest_distance_across_A": 2.18, "interface_dipole_eV": -1.41}, "standard_errors": {"electron_barrier_eV": 0.2, "hole_barrier_eV": 0.2, "interface_dipole_eV": 0.2}, "definitions": {"electron_barrier_eV": "The substrate's conduction edge less the Fermi level.", "hole_barrier_eV": "The Fermi level less the substrate's valence edge.", "work_of_separation_J_per_m2": "The energy to part the interface into two relaxed slabs, with the film still strained.", "shortest_distance_across_A": "The shortest distance between an atom of the substrate and one of the film.", "interface_dipole_eV": "How far joining raises the film's levels against the substrate's, from where a common vacuum level puts them.", "standard_errors": "Rough allowances for tied endings, a field in a slab, charge in r²SCAN's bands or a semimetal's gap on the k-mesh. They aren't statistical, and leave out the method's own error."}, "search": ["the learned potential PET-MAD, with D3's dispersion, relaxed 32 placings, and has a work of separation of 0.88 J/m² for this one", "TiO₂ ends, before relaxing and in one cell of its face, in O, Ti at 0.9 Å, O at 1.8 Å, O at 2.3 Å", "Nb₅Te₄ ends, before relaxing and in one cell of its face, in NbTe, Te at 0.9 Å, Nb at 2.0 Å, Nb at 2.5 Å"], "other_endings": [], "bonding": "shortest distance across 2.18 Å (Nb–O, the film's atom first); contacts within 1.17 times their covalent radii and 0.7 Å of both atoms' shortest: Nb–O 3.7 per nm² at 2.18–2.24 Å", "structure": {"cell_A": [[5.915, 4.587, 0.0], [-5.915, 4.587, 0.0], [0.0, 0.0, 46.08]], "symbols": "O Ti O O Ti O O Ti O O Ti O O Ti O O Ti O O Ti O O Ti O O Ti O O Ti O O Ti O O Ti O O Ti O O Ti O O Ti O O Ti O O Ti O O Ti O O Ti O O Ti O O Ti O O Ti O O Ti O O Ti O O Ti O O Ti O O Ti O O Ti O O Ti O O Ti O O Ti O O Ti O Te Nb Te Nb Nb Nb Te Nb Te Te Nb Te Nb Nb Nb Te Nb Te Te Nb Te Nb Nb Nb Te Nb Te Te Nb Te Nb Nb Nb Te Nb Te", "substrate_atoms": 96, "positions_from_the_learned_potential_A": [[-2.96, 6.3, 6.9], [-1.48, 6.8, 7.87], [2.96, 3.41, 8.66], [-1.48, 5.59, 9.24], [-2.97, 4.55, 10.12], [4.44, 3.74, 11.01], [-2.96, 6.04, 11.52], [-1.48, 6.88, 12.43], [2.96, 3.19, 13.33], [-1.48, 5.49, 13.82], [-2.96, 4.59, 14.72], [4.44, 3.69, 15.62], [-2.96, 5.98, 16.12], [-1.48, 6.88, 17.02], [2.96, 3.19, 17.91], [-1.48, 5.49, 18.41], [-2.96, 4.59, 19.31], [4.44, 3.73, 20.26], [-2.9, 6.04, 20.7], [-1.45, 6.89, 21.57], [2.92, 3.27, 22.44], [-1.5, 5.65, 23.17], [-2.92, 4.65, 23.87], [4.47, 3.71, 24.63], [-0.0, 1.71, 6.9], [1.48, 2.21, 7.87], [0.0, 3.41, 8.66], [-4.44, 5.59, 9.24], [-0.01, 9.14, 10.12], [1.48, 3.74, 11.01], [0.0, 1.45, 11.52], [1.48, 2.29, 12.43], [-0.0, 3.19, 13.33], [-4.44, 5.49, 13.82], [0.0, 0.0, 14.72], [1.48, 3.69, 15.62], [-0.0, 1.4, 16.12], [1.48, 2.29, 17.02], [-0.0, 3.19, 17.91], [-4.44, 5.49, 18.41], [0.0, 0.0, 19.31], [1.47, 3.74, 20.23], [-0.07, 1.45, 20.73], [1.47, 2.23, 21.52], [0.01, 3.26, 22.57], [-4.39, 5.55, 22.86], [5.85, 4.62, 23.81], [1.52, 3.88, 24.82], [-0.0, 6.3, 6.9], [1.48, 6.8, 7.87], [0.0, 8.0, 8.66], [1.48, 5.59, 9.24], [-0.01, 4.55, 10.12], [-4.44, 3.74, 11.01], [0.0, 6.04, 11.52], [1.48, 6.88, 12.43], [0.0, 7.78, 13.33], [1.48, 5.49, 13.82], [0.0, 4.59, 14.72], [-4.44, 3.69, 15.62], [-0.0, 5.98, 16.12], [1.48, 6.88, 17.02], [0.0, 7.78, 17.91], [1.48, 5.49, 18.41], [0.0, 4.59, 19.31], [-4.43, 3.74, 20.27], [0.01, 6.01, 20.78], [1.48, 6.88, 21.66], [0.03, 7.88, 22.53], [1.44, 5.63, 23.12], [0.04, 4.47, 23.9], [-4.49, 4.81, 25.1], [2.96, 6.3, 6.9], [-1.48, 2.21, 7.87], [-2.95, 3.41, 8.66], [4.44, 5.59, 9.24], [2.95, 4.55, 10.12], [-1.48, 3.74, 11.01], [2.96, 6.04, 11.52], [-1.48, 2.29, 12.43], [-2.96, 3.19, 13.33], [4.44, 5.49, 13.82], [2.96, 4.59, 14.72], [-1.48, 3.69, 15.62], [2.96, 5.98, 16.12], [-1.48, 2.29, 17.02], [-2.96, 3.19, 17.91], [4.44, 5.49, 18.41], [2.96, 4.59, 19.31], [-1.49, 3.75, 20.29], [2.97, 6.02, 20.8], [-1.5, 2.35, 21.61], [-2.98, 3.27, 22.67], [4.44, 5.7, 23.2], [2.96, 4.43, 23.8], [-1.51, 3.96, 25.07], [-0.9, 4.09, 39.18], [-3.62, 3.64, 38.49], [2.49, 5.42, 38.37], [0.97, 3.45, 37.06], [-1.88, 2.84, 36.55], [1.18, 6.79, 36.17], [-0.36, 4.79, 34.91], [-0.15, 2.01, 34.42], [2.99, 6.06, 34.11], [0.57, 2.9, 31.88], [-2.21, 2.36, 31.57], [0.98, 6.48, 31.09], [-0.51, 4.45, 29.81], [-3.32, 3.83, 29.43], [2.45, 5.6, 28.88], [1.0, 3.42, 27.62], [-1.83, 3.23, 27.12], [1.45, 6.88, 26.61], [2.06, 1.8, 39.18], [-0.66, 1.35, 38.49], [-0.46, 7.72, 38.37], [-1.99, 5.74, 37.06], [-4.83, 5.13, 36.55], [4.14, 4.49, 36.17], [2.6, 2.5, 34.91], [-3.11, 4.31, 34.42], [0.03, 8.35, 34.11], [-2.38, 5.2, 31.88], [-5.16, 4.66, 31.57], [3.95, 4.2, 30.91], [2.28, 2.16, 29.84], [-0.52, 1.64, 29.4], [-0.11, 7.84, 28.83], [-1.87, 5.92, 27.75], [-4.5, 5.06, 27.23], [4.47, 5.03, 27.0]], "relaxed_positions_A": [[-2.96, 6.3, 6.9], [-1.48, 6.8, 7.87], [2.96, 3.41, 8.66], [-1.48, 5.59, 9.24], [-2.97, 4.55, 10.12], [4.44, 3.74, 11.01], [-2.96, 6.04, 11.52], [-1.48, 6.88, 12.43], [2.96, 3.19, 13.33], [-1.48, 5.49, 13.82], [-2.96, 4.59, 14.72], [4.44, 3.69, 15.62], [-2.96, 5.98, 16.12], [-1.48, 6.88, 17.02], [2.96, 3.19, 17.91], [-1.48, 5.49, 18.41], [-2.96, 4.59, 19.31], [4.45, 3.7, 20.23], [-2.91, 6.02, 20.69], [-1.45, 6.88, 21.57], [2.93, 3.26, 22.44], [-1.51, 5.64, 23.14], [-2.93, 4.64, 23.86], [4.47, 3.72, 24.65], [-0.0, 1.71, 6.9], [1.48, 2.21, 7.87], [0.0, 3.41, 8.66], [-4.44, 5.59, 9.24], [-0.01, 9.14, 10.12], [1.48, 3.74, 11.01], [0.0, 1.45, 11.52], [1.48, 2.29, 12.43], [0.0, 3.19, 13.33], [-4.44, 5.49, 13.82], [0.0, 0.0, 14.72], [1.48, 3.69, 15.62], [0.0, 1.4, 16.12], [1.48, 2.29, 17.02], [0.0, 3.19, 17.91], [-4.44, 5.49, 18.41], [0.0, 0.0, 19.31], [1.47, 3.7, 20.2], [-0.07, 1.42, 20.72], [1.47, 2.24, 21.53], [0.01, 3.26, 22.55], [-4.39, 5.53, 22.86], [5.86, 4.61, 23.8], [1.5, 3.85, 24.81], [-0.0, 6.3, 6.9], [1.48, 6.8, 7.87], [0.0, 8.0, 8.66], [1.48, 5.59, 9.24], [-0.01, 4.55, 10.12], [-4.44, 3.74, 11.01], [0.0, 6.04, 11.52], [1.48, 6.88, 12.43], [0.0, 7.78, 13.33], [1.48, 5.49, 13.82], [0.0, 4.59, 14.72], [-4.44, 3.69, 15.62], [0.0, 5.98, 16.12], [1.48, 6.88, 17.02], [0.0, 7.78, 17.91], [1.48, 5.49, 18.41], [0.0, 4.59, 19.31], [-4.43, 3.72, 20.25], [0.01, 5.98, 20.76], [1.48, 6.87, 21.66], [0.03, 7.87, 22.52], [1.44, 5.61, 23.12], [0.04, 4.48, 23.89], [-4.5, 4.79, 25.09], [2.96, 6.3, 6.9], [-1.48, 2.21, 7.87], [-2.95, 3.41, 8.66], [4.44, 5.59, 9.24], [2.95, 4.55, 10.12], [-1.48, 3.74, 11.01], [2.96, 6.04, 11.52], [-1.48, 2.29, 12.43], [-2.96, 3.19, 13.33], [4.44, 5.49, 13.82], [2.96, 4.59, 14.72], [-1.48, 3.69, 15.62], [2.96, 5.98, 16.12], [-1.48, 2.29, 17.02], [-2.96, 3.19, 17.91], [4.44, 5.49, 18.41], [2.96, 4.59, 19.31], [-1.49, 3.72, 20.26], [2.97, 5.99, 20.78], [-1.5, 2.33, 21.6], [-2.97, 3.26, 22.65], [4.44, 5.69, 23.18], [2.96, 4.42, 23.82], [-1.5, 3.98, 25.05], [-0.89, 4.1, 39.26], [-3.61, 3.65, 38.56], [2.5, 5.44, 38.44], [0.98, 3.46, 37.13], [-1.87, 2.85, 36.62], [1.19, 6.8, 36.25], [-0.35, 4.8, 34.99], [-0.14, 2.03, 34.49], [3.0, 6.07, 34.19], [0.58, 2.92, 31.96], [-2.2, 2.38, 31.65], [0.98, 6.5, 31.12], [-0.5, 4.47, 29.87], [-3.31, 3.87, 29.48], [2.41, 5.64, 28.89], [0.98, 3.47, 27.67], [-1.88, 3.24, 27.13], [1.44, 6.86, 26.58], [2.07, 1.81, 39.26], [-0.65, 1.36, 38.56], [-0.46, 7.73, 38.44], [-1.98, 5.75, 37.13], [-4.82, 5.15, 36.62], [4.15, 4.51, 36.25], [2.61, 2.51, 34.99], [-3.1, 4.32, 34.49], [0.04, 8.37, 34.19], [-2.37, 5.21, 31.96], [-5.15, 4.67, 31.65], [3.97, 4.22, 30.89], [2.29, 2.18, 29.87], [-0.49, 1.67, 29.44], [-0.02, 7.85, 28.82], [-1.88, 5.93, 27.77], [-4.52, 5.06, 27.26], [4.48, 5.05, 27.05]], "largest_force_eV_per_A": 0.04}, "notes_on_the_results": {"warnings": ["The Fermi level has reached r²SCAN's own conduction band, whose carriers hold it back, so the barriers are less sure. The edges are read just behind the relaxed atoms."]}, "run_times": ["structure search with the learned potential PET-MAD and D3 (132 atoms): 174 s on 16 vCPUs (AMD EPYC).", "r²SCAN+rVV10 potentials and edges of a bulk crystal in our DFT code (6 atoms): 4 s on 16 vCPUs (AMD EPYC).", "HSE06 band edges of a bulk crystal in our DFT code (6 atoms): 6 s on 16 vCPUs (AMD EPYC).", "r²SCAN+rVV10 relaxation of a slab in our DFT code, 3 runs (36 to 132 atoms): 60 to 188 s each on 16 vCPUs (Intel Xeon).", "r²SCAN+rVV10 single point of a slab in our DFT code (132 atoms): 263 s on 60 vCPUs (Intel Xeon).", "r²SCAN+rVV10 single point of a slab in our DFT code, 2 runs (36 to 96 atoms): 99 to 213 s each on 16 vCPUs (Intel Xeon)."]}